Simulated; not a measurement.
{"formula": "BaZn2Bi2", "space_group": "Pnma", "property": "plasma frequency and Fermi velocity", "method": {"name": "r²SCAN+rVV10", "program": "The DFT code and BoltzTraP2 26.3.1", "known_error": "In our tests on 28 metals, its plasma frequencies missed the measured ones by 13% in the median and were mostly too high, most of all in the magnets Fe and FeSn, at 1.7 and 2.6 times the measured."}, "notes": ["BoltzTraP2 interpolated the bands from 1134 irreducible k-points. The sums over the Fermi surface are at 300 K, without spin–orbit coupling. The plasma frequency is Drude's, unscreened. All electrons are taken to have one mean free path λ, which isn't calculated. Correlations that make electrons heavier are left out."], "caution": "Some of these results are doubtful; see the notes after them.", "structure": {"cell": {"a": 10.625, "b": 4.617, "c": 11.865}, "sites": [["Ba", "4c", 0.258, 0.25, 0.183], ["Zn", "4c", 0.0638, 0.25, 0.8806], ["Zn", "4c", 0.0869, 0.25, 0.4615], ["Bi", "4c", 0.3459, 0.25, 0.4728], ["Bi", "4c", 0.4588, 0.25, 0.8308]], "relaxed_in": "r²SCAN+rVV10", "starting_structure": "a guess, made by putting other elements into another crystal's structure, and relaxing or resizing it with learned potentials"}, "values": {"plasma_frequency_eV": 0.57, "rms_fermi_velocity_1e5_m_per_s": 4.43, "resistivity_times_mean_free_path_1e-16_ohm_m2": 707, "lowest_plasma_frequency_eV": 0.36, "highest_plasma_frequency_eV": 0.79, "resistivity_times_mean_free_path_along_best_axis_1e-16_ohm_m2": 387, "resistivity_times_mean_free_path_along_worst_axis_1e-16_ohm_m2": null}, "ground_state": {"method": "r²SCAN+rVV10", "program": "dft", "energy_above_hull_meV_per_atom": 17, "magnetic_order": "none"}, "notes_on_the_results": {"notes": ["The plasma frequency is 0.79 eV along b, 0.48 along a and 0.36 along c, with a root mean square of 0.57. On their own k-mesh, these sums have 0.019 states per eV and atom at the Fermi level.", "The resistivity times λ is 387 × 10⁻¹⁶ Ω m² along b, 982 along a and 1600 along c, with a harmonic mean of 707. A product of over 999 isn't given as a value, since it is only rough, and the k-mesh's noise can make it far too low.", "In this method it has few carriers, whose number rests on a slight overlap of the bands, so these figures are only rough.", "The remaining notes are on the crystal's structure and ground state.", "Learned potentials relaxed some other structures of this formula and put them higher, and DFT didn't calculate them, so one may still be lower.", "The ground state's bands, in r²SCAN+rVV10, touch or overlap only slightly, and that functional can close a real gap.", "Spin–orbit coupling takes the ground state's density of states at the Fermi level from 0.02 to 0.05 per eV per atom."]}, "run_times": {"this_property": ["r²SCAN+rVV10 single point with band energies, 9 runs (20 atoms, 84 k-points): from 28 s (bands at 32 k-points) to 4.5 min (bands at 1,134 k-points) on 16 vCPUs (Intel Xeon), summing to 15 min.", "BoltzTraP2, band interpolation and Boltzmann transport, 5 runs (20 atoms): from 2 s (6 bands, 32 irreducible k-points) to 8 s (8 bands, 1,134 irreducible k-points) on 4 vCPUs (AMD EPYC), summing to 18 s.", "Together these used 3.9 vCPU-hours."]}}